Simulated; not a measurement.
{"property": "how strain changes a point defect's energies", "host": "monoclinic ZrO2", "formula": "ZrO2", "defect": "As on a site of Zr", "symbol": "As_Zr", "method": "Plane-wave PAW DFT, in a supercell of 144 sites with one k-point away from Γ, Gaussian smearing of 0.01 eV and no symmetry, at 0 K and without vibrations, dispersion or spin–orbit coupling. Each charge starts from its own lowest site, structure and spin, which a search of many sites, rebonded shapes and random moves had found in r²SCAN and HSE06, without strain. HSE06 relaxed the atoms to 0.005 eV/Å without strain, and to 0.01 at each strain of the series. DD-r²SCAN and r²SCAN each moved the atoms again, without strain. Each method has its own lattice and elastic constants, and its cutoff's middle is 510 eV in HSE06, 570 eV in DD-r²SCAN and 570 eV in r²SCAN. DD-r²SCAN is a dielectric-dependent global hybrid on r²SCAN, whose 20.6% of exact exchange is the inverse of r²SCAN's optical permittivity. Each relaxed cell was searched for lower electronic states. A strained one starts from the unstrained structure and magnetic order, so another form may come lower under strain. Dipoles come from the stress less the perfect supercell's, averaged over the defect's own symmetry. Charged formation energies have Kumagai and Oba's correction, with r²SCAN's static permittivity and its slope in the strain. Their dipoles take the band edge's own slope, in place of the program's estimated offset.", "known_error": "Against measurements, and as a share of their mean size, HSE06 missed the volumes of 12 dopants in Si, Ge, GaAs and diamond by 20% on average, the pressure shifts of 16 levels in Si, Ge, GaAs and InP by 19%, and the traceless dipoles of 6 defects in Si and diamond by 26%, with every clear sign right. Most of those levels' shifts are largely the band's own. No other host was checked, and so no oxide or nitride.", "definitions": "Strain and stress are positive in tension. The conventional cell's a lies along x and its b in the plane of x and y, and tensors are listed as xx, yy, zz, yz, xz and xy. The elastic dipole is minus the formation energy's slope in the strain, with the atoms' chemical potentials fixed. The relaxation volume is that energy's slope in the pressure, where 1 Å³ is 6.24 meV/GPa. It's the crystal's change of volume at a fixed number of sites. An atom's listed neighbours are only its nearest, and may leave out bonds that are over about a tenth longer. A charged defect's values depend on where its electrons go, and have the Fermi level tied to the valence band's top unless they name the conduction band. Where a strain splits either edge, dipoles and slopes take its mean, while the series takes the highest valence state and the lowest conduction one. Under biaxial strain the crystal is a film on the named plane with a free face, and under uniaxial stress a bar along the named direction with free sides, both by linear elasticity. The values hold only for the printed form and its copies under the host's symmetry. Any form on an unlike site or along an unlike bond wasn't strained, though it can lie close in energy and have slopes of the other sign.", "notes": ["By the search it can also take the charge -3, at which it wasn't strained."], "host_crystal": {"space_group": "P2_1/c", "a_b_c_Å": {"HSE06": [5.15, 5.197, 5.323], "DD-r²SCAN": [5.135, 5.199, 5.305], "r²SCAN": [5.153, 5.225, 5.33]}, "β_in_HSE06_degrees": 99.6, "volume_per_atom_Å3": {"HSE06": 11.71, "DD-r²SCAN": 11.65, "r²SCAN": 11.8}, "bulk_modulus_GPa": {"HSE06": 203, "DD-r²SCAN": 185, "r²SCAN": 176}, "elastic_constants_in_HSE06_GPa": {"C11": 344, "C12": 177, "C13": 107, "C15": 45, "C22": 393, "C23": 170, "C25": -6, "C33": 293, "C35": 1, "C44": 87, "C46": -10, "C55": 92, "C66": 130}, "band_gap_eV": {"HSE06": 5.3, "DD-r²SCAN": 6.02, "r²SCAN": 4.15}, "gap_under_pressure_meV_per_GPa": {"HSE06": -3.6, "DD-r²SCAN": 1.9, "r²SCAN": 0.8}, "dipole_to_add_per_unit_charge_for_the_conduction_band_in_HSE06_eV": [0.1, 3.7, -3.5, 0.0, -2.1, 0.0]}, "states": [{"charge": 1, "net_spin_μB": 0, "structure_in_HSE06": {"point_group_within_0.1_Å": "1", "in_words": "One As has 5 O at 1.80 to 1.89 Å and 1 O at 2.07 Å, and lies 0.26 Å from a site of Zr, which in the perfect crystal has 7 neighbours at a mean 2.15 Å. The host's other largest moves are O by 0.49 Å, O by 0.45 Å, O by 0.34 Å and O by 0.34 Å.", "nearest_atoms_Å": ["As 0.00 0.00 0.00", "O 1.48 1.03 0.13", "O 0.85 -1.33 -0.89", "O -0.75 0.99 -1.38", "O 0.62 -0.67 1.62", "O -1.48 -1.04 0.54", "O -1.11 1.41 1.03", "O -1.46 -1.39 -2.15"]}, "Bader_charges_and_volumes_in_HSE06": "As +2.88 e and 6.3 Å³; the perfect host's O -1.36 e and 12.7 Å³; the perfect host's Zr +2.73 e and 9.8 Å³", "elastic_dipole_eV": {"HSE06": [-10.0, -12.1, 2.2, 1.9, 3.2, 7.1], "DD-r²SCAN": [-10.7, -13.7, 1.5, 1.9, 3.3, 7.5], "r²SCAN": [-9.2, -12.0, 1.9, 1.8, 3.1, 7.2]}, "relaxation_volume_Å3": {"HSE06": -4.1, "DD-r²SCAN": -4.1, "r²SCAN": -3.7}, "relaxation_volume_with_the_Fermi_level_at_the_conduction_band_Å3": {"HSE06": -4.6, "DD-r²SCAN": -3.8, "r²SCAN": -3.5}, "slopes_of_the_formation_energy": {"meV_per_%_of_biaxial_strain": {"(0 0 1)": {"HSE06": 256, "DD-r²SCAN": 271, "r²SCAN": 242}}, "meV_per_%_of_strain_under_uniaxial_stress": {"[1 0 0]": {"HSE06": 71, "DD-r²SCAN": 65, "r²SCAN": 59}}}}, {"charge": -1, "net_spin_μB": 0, "structure_in_HSE06": {"point_group_within_0.1_Å": "1", "in_words": "One As has 3 O at 1.81 to 1.84 Å, and lies 0.41 Å from a site of Zr, which in the perfect crystal has 7 neighbours at a mean 2.15 Å.", "nearest_atoms_Å": ["As 0.00 0.00 0.00", "O 0.85 -1.36 -0.84", "O 1.46 1.08 0.15", "O 0.43 -0.63 1.68"]}, "Bader_charges_and_volumes_in_HSE06": "As +1.93 e and 11.7 Å³", "elastic_dipole_eV": {"HSE06": [10.8, 3.8, 5.0, 0.1, 0.6, 0.9], "DD-r²SCAN": [12.2, 3.7, 7.4, 0.1, 0.3, 0.8], "r²SCAN": [11.2, 3.4, 6.8, 0.1, 0.4, 0.9]}, "relaxation_volume_Å3": {"HSE06": 5.6, "DD-r²SCAN": 8.1, "r²SCAN": 7.7}, "relaxation_volume_with_the_Fermi_level_at_the_conduction_band_Å3": {"HSE06": 6.2, "DD-r²SCAN": 7.8, "r²SCAN": 7.6}, "slopes_of_the_formation_energy": {"meV_per_%_of_biaxial_strain": {"(0 0 1)": {"HSE06": -95, "DD-r²SCAN": -83, "r²SCAN": -76}}, "meV_per_%_of_strain_under_uniaxial_stress": {"[1 0 0]": {"HSE06": -83, "DD-r²SCAN": -101, "r²SCAN": -92}}}}], "levels": [{"transition": "(+1/-1)", "above_the_valence_band_eV": {"HSE06": 2.38, "DD-r²SCAN": 2.79, "r²SCAN": 1.61}, "growth_of_its_distance_from_the_valence_band_meV_per_GPa": {"HSE06": 30, "DD-r²SCAN": 38, "r²SCAN": 36}, "growth_of_its_distance_from_the_conduction_band_meV_per_GPa": {"HSE06": -34, "DD-r²SCAN": -36, "r²SCAN": -35}}], "agreement_of_the_methods": "Each of the defect's volumes and slopes has 3 methods. Of the 10 that aren't close to zero, they agree on every sign, and their range is a median 19% of the largest size. They agree on the order of the charges' volumes. With r²SCAN in a supercell of 288 sites with its own shape and k-point, the relaxation volume of the charge +1 is -3.5 Å³ against -3.7, which differs by 1% of the host's volume per atom. Its dipole's components change by up to 0.3 eV and its principal values by 0.2, of at most 18.0. With r²SCAN in a supercell of 288 sites with its own shape and k-point, the relaxation volume of the charge -1 is 7.8 Å³ against 7.7, which differs by 1% of the host's volume per atom. Its dipole's components change by up to 0.1 eV and its principal values by 0.1, of at most 11.4.", "series_in_HSE06": {"hydrostatic_pressure": {"volume_change_%": [-1.5, 0.0, 1.5], "pressure_GPa": [2.91, 0.0, -3.05], "band_gap_eV": [5.294, 5.296, 5.311], "charge_+1": {"change_in_formation_energy_meV": [-80, 0, 51], "the_same_at_the_conduction_band_meV": [-82, 0, 66], "mean_distance_from_As_to_its_5_nearest_O_Å": [1.844, 1.843, 1.82]}, "charge_-1": {"change_in_formation_energy_meV": [119, 0, -99], "mean_distance_from_As_to_its_3_nearest_O_Å": [1.829, 1.826, 1.825]}, "(+1/-1)_above_the_valence_band_eV": [2.483, 2.383, 2.308]}, "biaxial_strain_on_(0 0 1)": {"strain_%": [-2.0, -1.0, 0.0, 1.0, 2.0], "stress_GPa": [-8.19, -4.09, 0.0, 3.97, 7.74], "volume_change_per_unit_strain": 1.05, "band_gap_eV": [5.553, 5.396, 5.296, 5.226, 5.17], "rise_of_the_valence_top_beyond_its_mean_slope_meV": [-42, -12, 0, -10, -36], "charge_+1": {"change_in_formation_energy_meV": [-623, -286, 0, 221, 337], "the_same_at_the_conduction_band_meV": [-366, -186, 0, 151, 211], "mean_distance_from_As_to_its_5_nearest_O_Å": [1.831, 1.838, 1.843, 1.824, 1.82]}, "charge_-1": {"change_in_formation_energy_meV": [193, 97, 0, -98, -203], "mean_distance_from_As_to_its_3_nearest_O_Å": [1.826, 1.826, 1.826, 1.826, 1.825]}, "(+1/-1)_above_the_valence_band_eV": [2.791, 2.574, 2.383, 2.223, 2.113]}, "uniaxial_stress_along_[1 0 0]": {"strain_%": [-1.0, 0.0, 1.0], "stress_GPa": [-2.3, 0.0, 2.43], "volume_change_per_unit_strain": 0.47, "band_gap_eV": [5.296, 5.296, 5.285], "charge_+1": {"change_in_formation_energy_meV": [-69, 0, 68], "the_same_at_the_conduction_band_meV": [-69, 0, 57], "mean_distance_from_As_to_its_5_nearest_O_Å": [1.842, 1.843, 1.844]}, "charge_-1": {"change_in_formation_energy_meV": [82, 0, -84], "mean_distance_from_As_to_its_3_nearest_O_Å": [1.829, 1.826, 1.824]}, "(+1/-1)_above_the_valence_band_eV": [2.458, 2.383, 2.307]}}, "run_times": ["HSE06 relaxation and search for lower states of the perfect supercell, in the DFT code (144 atoms): 37 s on one H200.", "HSE06 relaxation and search for lower states, in the DFT code, 2 runs (144 atoms): 31 to 37 s each on one H200.", "HSE06 relaxations and searches for lower states under strain of the perfect supercell, in the DFT code, 2 runs (144 atoms): 54 to 107 s each on one H100.", "HSE06 relaxations and searches for lower states under strain of the perfect supercell, in the DFT code (144 atoms): 51 s on one H200.", "HSE06 relaxations and searches for lower states under strain, in the DFT code, 2 runs (144 atoms): 232 s each on one H200.", "DD-r²SCAN relaxation and search for lower states of the perfect supercell, in the DFT code (144 atoms): 49 s on one H200.", "DD-r²SCAN relaxation and search for lower states, in the DFT code, 2 runs (144 atoms): 45 to 62 s each on one H200.", "r²SCAN relaxation and search for lower states of the perfect supercell, in the DFT code (144 atoms): 147 s on 8 vCPUs (AMD EPYC).", "r²SCAN relaxation and search for lower states, in the DFT code, 2 runs (144 atoms): 223 to 244 s each on 8 vCPUs (AMD EPYC).", "r²SCAN relaxation and search for lower states of the perfect supercell, in the DFT code (288 atoms): 646 s on 32 vCPUs (Intel Xeon).", "r²SCAN relaxation and search for lower states, in the DFT code, 2 runs (288 atoms): 329 to 473 s each on 32 vCPUs (AMD EPYC)."]}